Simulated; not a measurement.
{"formula": "La2P3N7", "space_group": "C2/c", "property": "phonon spectrum", "method": {"name": "harmonic phonons by finite displacements in r²SCAN", "program": "The DFT code for the forces and phonopy 4.13 for the interpolation, with our own scripts for the force constants and sums", "known_error": "In our tests of r²SCAN on insulators without moments, the highest optical frequency at Γ, without any longitudinal shift, was typically 1.3% from the measured one (91 crystals) and the entropy at 298 K 1.2% (62), with nine in ten within about 6 and 4%, but one soft polar mode was 30% too low."}, "notes": ["The force constants are from frozen waves at 6 distinct wavevectors, on a superlattice that is at least 13 Å across.", "The LO–TO splitting is from Born charges and ε∞ found by perturbation theory with r²SCAN.", "The optical frequencies at Γ are without the shift of the longitudinal modes.", "The sums over the modes are given whether or not the crystal survives to each temperature, and leave out anharmonicity and thermal expansion.", "An instability between the calculated wavevectors could be missed, as could a weak one to a uniform strain.", "The Debye temperature is that of a Debye spectrum with the same mean frequency, and can lie far from the usual one, which rests on the sound waves.", "The dispersion's lines are in the reciprocal axes of the conventional cell, and run from Γ up to the wave that doubles the primitive cell. A point with * is interpolated, which is least sure for the lowest branches, and can make a real mode imaginary. At ζ = 0 the longitudinal modes have their shift for that direction.", "Wavevectors q are in the reciprocal axes of the conventional cell. After ≡ comes the shortest equivalent one.", "The remaining notes are on the crystal's structure and ground state.", "The gap in r²SCAN is typically 20 to 30% too narrow, by our tests."], "structure": {"cell": {"a": 7.851, "b": 10.39, "c": 7.82, "beta": 111.1}, "sites": [["La", "8f", 0.2264, 0.042, 0.4787], ["P", "4e", 0, 0.7436, 0.25], ["P", "8f", 0.1145, 0.273, 0.1338], ["N", "4e", 0, 0.3445, 0.25], ["N", "8f", 0.0293, 0.3472, 0.9303], ["N", "8f", 0.107, 0.1212, 0.1336], ["N", "8f", 0.177, 0.163, 0.7713]], "relaxed_in": "r²SCAN", "starting_structure": "a guess, made by putting other elements into another crystal's structure, and relaxing or resizing it with learned potentials"}, "values": {"has_imaginary_modes": false, "highest_frequency_cm-1": 1164, "optical_frequencies_at_gamma_cm-1": [107, 108, 116, 122, 130, 133, 153, 156, 157, 164, 170, 175, 228, 238, 249, 253, 260, 280, 295, 301, 316, 328, 329, 331, 351, 355, 377, 378, 391, 424, 428, 444, 459, 480, 480, 487, 496, 522, 559, 599, 608, 610, 610, 628, 643, 685, 688, 708, 713, 722, 736, 749, 769, 819, 819, 890, 891, 913, 918, 921, 1004, 1019, 1021, 1029, 1029, 1053, 1055, 1076, 1079], "highest_longitudinal_frequency_at_gamma_cm-1": 1164, "frequencies_at_zone_boundary_cm-1": {"q = (0, 0, 1/2)": [82, 82, 83, 83, 120, 120, 128, 128, 140, 140, 152, 152, 190, 190, 227, 227, 250, 250, 263, 263, 276, 276, 306, 306, 326, 326, 358, 358, 363, 363, 395, 395, 411, 411, 432, 432, 487, 487, 501, 501, 561, 561, 585, 585, 619, 619, 641, 641, 688, 688, 728, 728, 740, 740, 744, 744, 819, 819, 895, 895, 920, 920, 1011, 1011, 1020, 1020, 1042, 1042, 1057, 1057, 1068, 1068], "q = (1/2, 1/2, 0)": [84, 93, 96, 111, 118, 122, 123, 128, 144, 150, 156, 162, 184, 184, 221, 231, 243, 249, 264, 269, 279, 283, 293, 302, 324, 326, 343, 353, 356, 378, 393, 394, 410, 416, 429, 430, 481, 481, 504, 509, 544, 552, 582, 584, 609, 616, 644, 645, 688, 701, 723, 734, 735, 739, 739, 745, 824, 827, 901, 906, 917, 920, 972, 982, 1006, 1026, 1042, 1043, 1060, 1073, 1093, 1094], "q = (1, 0, 0) ≡ (0, 1, 0)": [88, 91, 97, 105, 112, 119, 126, 129, 137, 146, 153, 174, 176, 180, 188, 218, 238, 240, 251, 258, 287, 306, 308, 310, 315, 316, 328, 352, 352, 369, 381, 422, 424, 424, 443, 444, 462, 486, 486, 498, 522, 559, 604, 605, 606, 607, 638, 650, 694, 699, 710, 711, 720, 737, 747, 770, 813, 833, 888, 891, 916, 917, 921, 1009, 1012, 1023, 1029, 1032, 1058, 1076, 1080, 1162], "q = (1/2, 1/2, 1/2)": [101, 103, 104, 109, 120, 122, 123, 128, 136, 147, 157, 165, 168, 227, 228, 242, 251, 253, 263, 274, 286, 293, 299, 303, 316, 317, 331, 352, 377, 389, 408, 410, 418, 424, 425, 430, 434, 448, 464, 487, 551, 584, 595, 596, 599, 611, 614, 635, 698, 716, 723, 729, 740, 741, 754, 759, 812, 821, 892, 916, 916, 921, 974, 1005, 1006, 1028, 1039, 1048, 1053, 1072, 1085, 1088], "q = (1, 0, 1/2) ≡ (0, 1, 1/2)": [102, 102, 111, 111, 118, 118, 128, 128, 154, 154, 162, 162, 188, 188, 220, 220, 245, 245, 258, 258, 269, 269, 292, 292, 341, 341, 349, 349, 372, 372, 396, 396, 415, 415, 420, 420, 480, 480, 509, 509, 529, 529, 585, 585, 605, 605, 650, 650, 696, 696, 732, 732, 735, 735, 746, 746, 826, 826, 895, 895, 919, 919, 969, 969, 1016, 1016, 1044, 1044, 1065, 1065, 1108, 1108]}, "dispersion_cm-1": {"(ζ, 0, 0)": {"ζ = 0": [0, 0, 0, 107, 108, 116, 122, 130, 133, 153, 156, 157, 170, 175, 199, 228, 238, 249, 253, 261, 280, 295, 301, 316, 328, 329, 332, 351, 359, 377, 378, 391, 428, 431, 444, 459, 480, 486, 487, 522, 556, 559, 604, 610, 610, 612, 628, 643, 685, 688, 708, 713, 722, 749, 755, 769, 819, 819, 891, 908, 918, 921, 1004, 1018, 1021, 1021, 1029, 1029, 1053, 1055, 1076, 1079], "ζ = 1/2*": [77, 80, 100, 116, 118, 120, 122, 135, 146, 151, 156, 165, 183, 186, 221, 227, 244, 250, 265, 266, 278, 284, 289, 305, 318, 335, 345, 349, 363, 371, 389, 399, 414, 415, 418, 436, 481, 484, 501, 510, 534, 561, 581, 585, 612, 621, 637, 651, 692, 699, 725, 735, 735, 736, 744, 745, 816, 829, 902, 904, 918, 919, 963, 1002, 1020, 1026, 1040, 1041, 1052, 1067, 1077, 1104], "ζ = 1": [88, 91, 97, 105, 112, 119, 126, 129, 137, 146, 153, 174, 176, 180, 188, 218, 238, 240, 251, 258, 287, 306, 308, 310, 315, 316, 328, 352, 352, 369, 381, 422, 424, 424, 443, 444, 462, 486, 486, 498, 522, 559, 604, 605, 606, 607, 638, 650, 694, 699, 710, 711, 720, 737, 747, 770, 813, 833, 888, 891, 916, 917, 921, 1009, 1012, 1023, 1029, 1032, 1058, 1076, 1080, 1162]}, "(0, ζ, 0)": {"ζ = 0": [0, 0, 0, 107, 108, 116, 122, 130, 133, 153, 156, 157, 164, 170, 175, 238, 249, 253, 260, 280, 294, 296, 301, 327, 328, 329, 331, 351, 355, 377, 379, 391, 424, 428, 444, 459, 480, 481, 487, 496, 522, 559, 599, 608, 610, 610, 628, 643, 685, 688, 708, 715, 722, 736, 749, 769, 819, 844, 890, 891, 913, 918, 921, 1010, 1019, 1021, 1029, 1029, 1053, 1076, 1079, 1164], "ζ = 1/2*": [47, 55, 104, 110, 112, 114, 122, 131, 134, 148, 153, 155, 168, 169, 176, 234, 243, 247, 259, 273, 287, 301, 302, 316, 320, 326, 328, 351, 359, 374, 380, 404, 418, 426, 451, 454, 465, 484, 487, 497, 522, 559, 601, 605, 607, 611, 633, 646, 691, 692, 710, 712, 721, 738, 749, 768, 817, 839, 889, 892, 915, 917, 921, 1012, 1013, 1023, 1024, 1033, 1057, 1076, 1079, 1163], "ζ = 1": [88, 91, 97, 105, 112, 119, 126, 129, 137, 146, 153, 174, 176, 180, 188, 218, 238, 240, 251, 258, 287, 306, 308, 310, 315, 316, 328, 352, 352, 369, 381, 422, 424, 424, 443, 444, 462, 486, 486, 498, 522, 559, 604, 605, 606, 607, 638, 650, 694, 699, 710, 711, 720, 737, 747, 770, 813, 833, 888, 891, 916, 917, 921, 1009, 1012, 1023, 1029, 1032, 1058, 1076, 1080, 1162]}, "(0, 0, ζ)": {"ζ = 0": [0, 0, 0, 107, 108, 116, 122, 130, 133, 153, 156, 162, 170, 175, 197, 228, 238, 249, 253, 261, 280, 295, 301, 316, 328, 329, 335, 351, 362, 377, 378, 391, 424, 428, 444, 459, 480, 487, 494, 522, 550, 559, 601, 610, 610, 612, 628, 643, 685, 688, 710, 713, 722, 749, 755, 769, 819, 819, 891, 900, 918, 921, 1004, 1018, 1021, 1025, 1029, 1029, 1053, 1055, 1077, 1079], "ζ = 1/4*": [42, 48, 87, 100, 109, 116, 121, 132, 133, 151, 154, 158, 171, 190, 213, 229, 230, 252, 259, 271, 280, 286, 295, 310, 324, 325, 351, 360, 361, 376, 383, 387, 415, 425, 431, 460, 477, 484, 503, 509, 555, 560, 593, 594, 618, 619, 631, 645, 686, 691, 713, 717, 734, 748, 750, 759, 819, 820, 892, 899, 919, 921, 1008, 1016, 1019, 1020, 1034, 1040, 1052, 1055, 1074, 1075], "ζ = 1/2": [82, 82, 83, 83, 120, 120, 128, 128, 140, 140, 152, 152, 190, 190, 227, 227, 250, 250, 263, 263, 276, 276, 306, 306, 326, 326, 358, 358, 363, 363, 395, 395, 411, 411, 432, 432, 487, 487, 501, 501, 561, 561, 585, 585, 619, 619, 641, 641, 688, 688, 728, 728, 740, 740, 744, 744, 819, 819, 895, 895, 920, 920, 1011, 1011, 1020, 1020, 1042, 1042, 1057, 1057, 1068, 1068]}}, "density_of_states": {"bin_width_cm-1": 100, "percent_of_modes": [3, 16, 13, 12, 10, 7, 8, 9, 4, 6, 11, 1]}, "mean_frequency_cm-1": 518, "mean_frequency_by_element_cm-1": {"La": 136, "P": 565, "N": 606}, "debye_temperature_of_the_mean_frequency_K": 993, "widest_gap_cm-1": 44, "branch_groups": [{"branches": 48, "range_cm-1": [0, 655], "kinetic_energy_percent": {"N": 53, "La": 25, "P": 22}}, {"branches": 8, "range_cm-1": [685, 770], "kinetic_energy_percent": {"N": 58, "P": 42}}, {"branches": 2, "range_cm-1": [808, 844], "kinetic_energy_percent": {"N": 58, "P": 42}}, {"branches": 14, "range_cm-1": [888, 1164], "kinetic_energy_percent": {"N": 79, "P": 21}}], "zero_point_energy_meV_per_atom": 96.3, "vibrational_free_energy_meV_per_atom": {"50 K": 96, "100 K": 95, "200 K": 89, "298 K": 77, "600 K": 11, "1000 K": -127}, "vibrational_entropy_J_per_K_mol_atoms": {"50 K": 0.7, "100 K": 3.2, "200 K": 8.9, "298 K": 14.2, "600 K": 27.2, "1000 K": 38.8}, "isochoric_heat_capacity_J_per_K_mol_atoms": {"50 K": 1.9, "100 K": 5.5, "200 K": 11.3, "298 K": 15.4, "600 K": 21.3, "1000 K": 23.5}, "isochoric_specific_heat_at_298_K_J_per_g_K": 0.395, "mean_on_site_force_constant_N_per_m": {"La": 179, "P": 721, "N": 371}, "rms_displacement_along_one_axis_at_298_K_Å": {"La": 0.063, "P": 0.053, "N": 0.068}, "rms_displacement_along_one_axis_at_0_K_Å": {"La": 0.031, "P": 0.037, "N": 0.052}, "rms_displacement_by_axis_at_298_K_Å": {"La": {"a": 0.062, "b": 0.062, "c": 0.063}, "P": {"a": 0.052, "b": 0.055, "c": 0.05}, "N": {"a": 0.069, "b": 0.065, "c": 0.068}}}, "ground_state": {"method": "r²SCAN", "program": "dft", "energy_above_hull_meV_per_atom": 0, "magnetic_order": "none"}, "notes_on_the_results": {"notes": ["The zone's boundary is listed only where a wave doubles the cell. The softest mode there has 82% of its kinetic energy on La, and moves the atoms mostly along a. La moves furthest."]}, "run_times": {"this_property": ["r²SCAN single point (24 atoms, 4×4×4 k-mesh): 23 s on 4 vCPUs (AMD EPYC).", "r²SCAN single point, 169 runs: from 9 s (24 atoms, 4×4×4 k-mesh) to 31 s (48 atoms, 32 k-points) on 16 vCPUs (AMD EPYC), summing to 59 min.", "r²SCAN DFPT permittivity and Born charges with their ground state (24 atoms, 36 k-points, further k-points of its own for the field's response): 21 s on 16 vCPUs (AMD EPYC).", "phonopy, phonon spectrum and thermal properties from given force constants (24 atoms): 7 s on 4 vCPUs (AMD EPYC).", "phonopy, phonon density of states from given force constants (24 atoms): 4 s on 4 vCPUs (AMD EPYC).", "phonopy, phonon dispersion from given force constants (24 atoms): 2 s on 4 vCPUs (AMD EPYC).", "Together these used 16 vCPU-hours."]}}